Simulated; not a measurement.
{"material": "amorphous Si₆₆Y₂₆Ti₈ oxide", "family": "silicate, aluminate and oxynitride glasses", "design": {"Al": 0, "Mg": 0, "Sr": 0, "La": 0, "Y": 26, "Sc": 0, "Ta": 0, "Ti": 8, "nitrogen": 0}, "nominal_atomic_percent": {"Si": 23.0, "Y": 9.06, "Ti": 2.79, "O": 65.16}, "method": "One small cell of this glass, which a learned potential quenched from the melt. r²SCAN in the DFT code relaxed the atoms without spin, in a cell whose volume the potential had set, and HSE06 was run on the result. A gap lies between a cell's highest filled and lowest empty levels at Γ, so tail and defect states count. The formation energy is from the elements' crystals and O₂ and N₂ molecules, with no correction. The quench is many orders of magnitude faster than any real melt's, and the glass has no hydrogen or pores, so a deposited film may be denser or lighter. This composition may crystallise or unmix when it is really melted.", "check_against_measurements": "None of these values has been checked against measurements.", "atoms_in_the_cell": {"O": 51, "Si": 18, "Ti": 3, "Y": 6}, "shows_crystalline_order": false, "formation_energy_ev_per_atom": -3.121, "r2scan_gap_ev": 3.541, "hse06_gap_ev": 4.846, "relaxation": {"converged": true, "steps": 7, "energy_change_ev": -0.13, "largest_force_left_ev_per_angstrom": 0.047}, "structure_from_the_learned_potential": {"cubic_cell_side_angstrom": 10.36, "positions_angstrom": {"O": [[2.722, 6.266, 8.16], [3.611, 10.352, 8.672], [0.926, 4.609, 7.244], [9.963, 10.225, 2.001], [5.007, 3.821, 0.678], [1.546, 2.447, 5.905], [5.893, 9.115, 10.21], [2.67, 5.412, 5.448], [1.6, 0.554, 10.33], [6.965, 1.453, 6.679], [9.354, 2.82, 6.727], [2.025, 0.063, 2.988], [2.742, 4.643, 3.044], [7.548, 9.706, 1.689], [5.342, 10.043, 6.134], [1.047, 9.347, 8.374], [5.779, 8.063, 2.397], [4.639, 10.323, 1.872], [7.151, 1.111, 4.007], [3.295, 2.323, 2.389], [9.976, 2.53, 0.422], [8.012, 5.744, 7.246], [6.727, 1.698, 0.586], [9.438, 7.692, 1.944], [5.727, 2.686, 8.694], [7.436, 7.016, 9.587], [3.779, 6.949, 3.553], [2.891, 5.728, 0.487], [10.068, 1.553, 3.777], [4.084, 0.94, 4.279], [9.37, 7.748, 7.969], [9.567, 5.514, 9.495], [4.804, 6.827, 9.503], [9.301, 9.177, 10.094], [2.136, 3.151, 0.161], [10.319, 5.189, 1.626], [1.01, 7.121, 6.308], [10.304, 9.476, 4.581], [5.682, 7.555, 5.135], [7.547, 3.958, 4.848], [6.127, 8.38, 7.752], [6.282, 5.733, 3.321], [2.645, 8.282, 10.04], [7.511, 4.032, 9.961], [7.77, 8.975, 5.677], [1.074, 6.694, 3.512], [9.076, 10.348, 7.708], [8.086, 3.992, 2.23], [5.056, 2.978, 5.639], [0.861, 2.264, 8.457], [8.919, 6.008, 3.786]], "Si": [[0.574, 3.025, 7.05], [8.593, 6.417, 8.575], [1.047, 2.072, 10.029], [5.4, 7.063, 3.609], [0.442, 0.141, 3.415], [6.209, 3.059, 10.217], [6.059, 7.753, 9.259], [5.918, 9.379, 1.491], [9.056, 9.104, 1.3], [2.291, 9.756, 9.344], [2.525, 6.013, 3.891], [3.176, 6.777, 9.648], [6.255, 8.706, 6.121], [7.657, 4.863, 3.566], [10.08, 6.378, 2.639], [1.826, 5.887, 6.859], [3.505, 0.763, 2.766], [9.817, 9.239, 8.549]], "Ti": [[9.182, 4.266, 0.453], [3.273, 4.036, 1.22], [5.773, 1.339, 5.183]], "Y": [[7.219, 3.668, 6.959], [3.126, 3.043, 4.664], [8.258, 1.69, 2.236], [8.904, 0.82, 5.718], [9.498, 7.596, 5.576], [5.623, 0.514, 8.377]]}}, "structure_relaxed_by_dft": {"cubic_cell_side_angstrom": 10.36, "positions_angstrom": {"O": [[2.67, 6.305, 8.16], [3.613, 0.026, 8.731], [0.891, 4.623, 7.268], [9.952, 10.252, 1.978], [4.986, 3.8, 0.688], [1.527, 2.471, 5.912], [5.874, 9.073, 10.232], [2.643, 5.403, 5.456], [1.58, 0.554, 10.347], [6.959, 1.439, 6.668], [9.337, 2.826, 6.743], [2.023, 0.053, 2.989], [2.767, 4.625, 3.054], [7.541, 9.697, 1.696], [5.295, 10.038, 6.175], [1.077, 9.301, 8.414], [5.778, 8.074, 2.451], [4.642, 10.319, 1.855], [7.146, 1.163, 4.008], [3.275, 2.296, 2.355], [9.972, 2.552, 0.411], [8.002, 5.75, 7.234], [6.73, 1.725, 0.629], [9.479, 7.698, 1.898], [5.761, 2.687, 8.714], [7.431, 6.978, 9.6], [3.784, 6.943, 3.586], [2.922, 5.721, 0.464], [10.075, 1.529, 3.785], [4.104, 0.943, 4.256], [9.367, 7.738, 7.982], [9.566, 5.487, 9.474], [4.811, 6.796, 9.431], [9.27, 9.213, 10.077], [2.146, 3.157, 0.116], [10.316, 5.188, 1.616], [0.971, 7.109, 6.279], [10.276, 9.444, 4.537], [5.693, 7.55, 5.173], [7.592, 4.006, 4.844], [6.183, 8.404, 7.776], [6.277, 5.734, 3.34], [2.696, 8.289, 10.075], [7.503, 4.046, 9.99], [7.75, 9.012, 5.684], [1.098, 6.682, 3.488], [9.156, 10.332, 7.67], [8.082, 4.007, 2.222], [5.097, 2.96, 5.628], [0.849, 2.234, 8.441], [8.923, 6.05, 3.759]], "Si": [[0.555, 3.04, 7.055], [8.586, 6.407, 8.567], [1.045, 2.071, 10.016], [5.398, 7.06, 3.651], [0.438, 0.126, 3.404], [6.208, 3.061, 10.237], [6.064, 7.741, 9.257], [5.911, 9.363, 1.503], [9.05, 9.115, 1.284], [2.303, 9.751, 9.379], [2.532, 5.987, 3.895], [3.184, 6.78, 9.637], [6.243, 8.731, 6.142], [7.675, 4.886, 3.553], [10.106, 6.383, 2.62], [1.788, 5.896, 6.86], [3.503, 0.754, 2.761], [9.834, 9.225, 8.544]], "Ti": [[9.168, 4.281, 0.436], [3.262, 4.021, 1.203], [5.774, 1.326, 5.184]], "Y": [[7.212, 3.657, 6.93], [3.127, 3.016, 4.666], [8.288, 1.703, 2.247], [8.897, 0.826, 5.712], [9.463, 7.607, 5.571], [5.624, 0.528, 8.372]]}}, "run_times": ["a learned potential's quench at 7 K/ps in LAMMPS, 4 melts to a run, 4 runs (399 atoms): 3,564 to 4,751 s each on 4 vCPUs (AMD EPYC).", "a learned potential's quench of 6 small cells in LAMMPS (80 atoms): 233 s on 4 vCPUs (AMD EPYC).", "r²SCAN relaxation, 6 runs (78 to 83 atoms): 28 to 97 s each on 16 vCPUs (AMD EPYC, Intel Xeon).", "r²SCAN single point, 6 runs (78 to 83 atoms): 6 to 13 s each on 16 vCPUs (AMD EPYC, Intel Xeon).", "HSE06 single point, 6 runs (78 to 83 atoms): 13 to 38 s each on 16 vCPUs (AMD EPYC, Intel Xeon)."]}